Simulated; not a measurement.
{"series": "Adsorption of compounds of Mo on bare rutile SnO₂(110)", "what_changes": "the ligands", "about": "These values are gathered from the members' own records, and the series may have further members that aren't given here. A pair of members is compared in the methods that have both. The methods disagree on it if two put it in opposite orders, each by more than any stated margin, and it's otherwise too close to tell if one is within that margin. Signs are counted likewise. A percentage is null where the mean size is within the margin. Agreement between methods doesn't show that they're right.", "quantities": [{"quantity": "adsorption energy, in eV", "methods_and_checks": ["Plane-wave PAW DFT, with one adsorbate in a periodic slab's cell. A learned potential proposed the poses, r²SCAN+rVV10 relaxed the best, and the other functionals took its lowest structure, which they relaxed again on metals and left as it was elsewhere, so another form may be lower in them. Each value is for the lowest structure found in which the adsorbate stays whole, counted from the clean slab and the free adsorbate, and is negative for binding. A member that reacted in every start, or in effect in its lowest structure, is missing. Reactions weren't searched for and no barrier was calculated, so a member with no remark on a lower product may be only metastable too. Members can also differ in their cell, as each one's coverage shows, and unlike surfaces in their slab's thickness and in how fully they're ended."], "members": [{"member": "MoO2Cl2", "note": "0.8 per nm²; Mo bonded to the surface's O at 1.81 Å, with 1 Mo–O bond much stretched, with 2 Sn–O bonds of the slab opened; the search also met a lower product of a reaction, at -3.40 eV in r²SCAN+rVV10; its class is unchecked against measurements; its own record has a doubt", "r²SCAN+rVV10": -2.05, "rev-vdW-DF2": -1.62, "RPBE-D3": -1.45, "HSE06-D3": -2.13, "ωB97M-V": -2.03}, {"member": "MoCl5", "note": "0.8 per nm²; Mo bonded to the surface's O at 2.12 Å; the search also met a lower product of a reaction, at -3.58 eV in r²SCAN+rVV10; its class is unchecked against measurements; its own record has a doubt", "r²SCAN+rVV10": -2.2, "rev-vdW-DF2": -1.88, "RPBE-D3": -1.74, "HSE06-D3": -2.37}, {"member": "MoF6", "note": "0.8 per nm²; F bonded to the surface's Sn at 2.33 Å; the search also met a lower product of a reaction, at -2.45 eV in r²SCAN+rVV10; its class is unchecked against measurements; its own record has a doubt", "r²SCAN+rVV10": -1.04, "rev-vdW-DF2": -0.68, "RPBE-D3": -0.59, "HSE06-D3": -0.87}, {"member": "Mo(CO)6", "note": "0.8 per nm²; O partly bonded to the surface's Sn at 2.46 Å; its class is unchecked against measurements", "r²SCAN+rVV10": -1.15, "rev-vdW-DF2": -0.77, "RPBE-D3": -0.6, "HSE06-D3": -1.16, "ωB97M-V": -1.25}], "agreement": {"margin": 0.05, "all methods": {"on_each_member's_sign": {"agree": 4, "disagree": 0}, "on_each_pair's_order": {"agree": 5, "disagree": 0, "too_close_to_tell": 1}}, "rev-vdW-DF2 against r²SCAN+rVV10": {"on_each_member's_sign": {"agree": 4, "disagree": 0}, "on_each_pair's_order": {"agree": 6, "disagree": 0}, "mean_difference": 0.372, "mean_absolute_difference_as_percent_of_the_mean_size": 23.1, "mean_absolute_difference_in_changes_between_members_as_percent_of_their_mean_size": 8.0}, "RPBE-D3 against r²SCAN+rVV10": {"on_each_member's_sign": {"agree": 4, "disagree": 0}, "on_each_pair's_order": {"agree": 5, "disagree": 0, "too_close_to_tell": 1}, "mean_difference": 0.515, "mean_absolute_difference_as_percent_of_the_mean_size": 32.0, "mean_absolute_difference_in_changes_between_members_as_percent_of_their_mean_size": 12.3}, "HSE06-D3 against r²SCAN+rVV10": {"on_each_member's_sign": {"agree": 4, "disagree": 0}, "on_each_pair's_order": {"agree": 6, "disagree": 0}, "mean_difference": -0.0225, "mean_absolute_difference_as_percent_of_the_mean_size": 6.7, "mean_absolute_difference_in_changes_between_members_as_percent_of_their_mean_size": 24.9}, "ωB97M-V against r²SCAN+rVV10": {"on_each_member's_sign": {"agree": 2, "disagree": 0}, "on_each_pair's_order": {"agree": 1, "disagree": 0}, "mean_difference": -0.04, "mean_absolute_difference_as_percent_of_the_mean_size": 3.8, "mean_absolute_difference_in_changes_between_members_as_percent_of_their_mean_size": 13.3}}}]}